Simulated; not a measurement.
{"material": "Fm-3m Mg₂Ge(110) on Ia-3 La₂O₃(110)", "family": "junctions of semiconductors and insulators", "design": {"substrate": "La2O3 Ia-3", "film": "Mg2Ge", "fit": 1}, "method": "One abrupt interface between two stoichiometric slabs in vacuum, at 0 K, with the film strained to the substrate. Indices are on the axes of each space group's standard setting. Each crystal was relaxed beforehand in r²SCAN+rVV10 in VASP. The learned potential PET-MAD ranked its faces and endings, and with D3 chose the arrangement, and but for magnetic metals and some other magnets set the film's thinning and inner displacements and each slab's far face, which DFT holds as they are. r²SCAN+rVV10 in our DFT code (PAW, 480 eV, dipole correction) relaxed up to 6 Å on each side of the interface, and the same atoms of each slab alone, for up to three pairs of endings. The values are those of the pair with the highest work of separation less the cost of its two cuts, which is the potential's less what the bare slabs gain in DFT. Band edges are those of the unstrained bulk crystals in HSE06, plus any spin–orbit shift from r²SCAN in VASP, lined up by the atoms' potentials in each slab's middle, and followed to the interface along any field there.", "check_against_measurements": {"summary": "The valence offsets were compared with published measurements on 103 pairs, whatever face was measured, and the conduction offsets on 40, many of them derived from measured gaps. They were 0.91 and 0.93 eV off (root mean square). Half of the valence offsets were within 0.38 eV, but 19 missed by over 1 eV, and the worst by 3.9 eV. Sorted afterwards, those with a face that is said to be made neutral by a partly filled plane, or with a warning of a field, did no better than predicting no change, and those with a gap of over 6 eV were about 1.2 eV off. The work and the dipole are unchecked. About a fifth of the library was added after this comparison: most of its magnets, ordered alloys and semimetals, every crystal of over 24 atoms, and those with Pr, Nd or a noble gas.", "properties": {"valence offset": {"bar": "missed, with a mean error in a change of 0.92 eV, against a bar of 0.35 and 1.76 for predicting no change", "least_change_taken_as_resolved": "0.95 eV"}, "conduction offset": {"bar": "missed, with a mean error in a change of 0.70 eV, against a bar of 0.35 and 1.42 for predicting no change", "least_change_taken_as_resolved": "0.95 eV"}}}, "known_limit": "Our DFT code often warns that a k-mesh, which is shifted off Γ, lacks the crystal's symmetry. For 107 bulk crystals with that warning, the HSE06 gaps were within 0.1 eV of VASP's. Its effect on the slabs is untested.", "warnings": ["Only those faces of La₂O₃ that have small cells were tried, so it may have one of lower energy.", "Nothing tests how far the two crystals would react in time, or whether this interface could be grown. Other faces, endings or oxygen contents can give very different values."], "caution": "Some of these results are doubtful; see the notes after them.", "substrate": {"formula": "La2O3", "space_group": "Ia-3", "lattice_lengths_A": [11.335, 11.335, 11.335], "face": "(110)", "cells_in_the_ending": 1, "outer_planes_before_relaxing": "LaO₃, La₃O₃ at 0.4 Å, La₃O₄ at 2.2 Å, LaO₂ at 2.5 Å", "on_the_relaxed_bare_face": "each element's outermost atom lies at a depth of 0.0 Å for O and 0.1 Å for La", "hse06_gap_eV": 4.91, "r2scan_rvv10_gap_without_spin_orbit_coupling_eV": 3.78, "spin_orbit_coupling_included": true, "bare_ionisation_energy_eV": 5.17, "bare_electron_affinity_eV": 0.26}, "film": {"formula": "Mg2Ge", "space_group": "Fm-3m", "lattice_lengths_A": [6.343, 6.343, 6.343], "face": "(110)", "cells_in_the_ending": 1, "outer_planes_before_relaxing": "Mg₂Ge, Mg₂Ge at 2.2 Å", "on_the_relaxed_bare_face": "each element's outermost atom lies at a depth of 0.0 Å for Ge and 0.1 Å for Mg", "note": "The lattice lengths are the unstrained crystal's, and the bare levels the strained film's.", "hse06_gap_eV": 0.42, "r2scan_rvv10_gap_without_spin_orbit_coupling_eV": 0.39, "spin_orbit_coupling_included": true, "bare_ionisation_energy_eV": 4.23, "bare_electron_affinity_eV": 3.81}, "fit": "6 cells of Mg₂Ge(110) on 2 of La₂O₃(110), with [1-1-1] along [001], in 181.7 Å² and 380 atoms; the film is strained by +3.2% and +3.2% in the plane and −1.4% along its normal", "values": {"valence_offset_eV": 3.46, "conduction_offset_eV": -1.03, "work_of_separation_J_per_m2": 1.28, "shortest_distance_across_A": 1.89, "interface_dipole_eV": 2.53, "alignment": "straddling (type I), with the lower conduction edge in Mg₂Ge and the higher valence edge in Mg₂Ge"}, "standard_errors": {}, "definitions": {"valence_offset_eV": "The film's valence edge less the substrate's.", "conduction_offset_eV": "The film's conduction edge less the substrate's.", "work_of_separation_J_per_m2": "The energy to part the interface into two relaxed slabs, with the film still strained.", "shortest_distance_across_A": "The shortest distance between an atom of the substrate and one of the film.", "interface_dipole_eV": "How far joining raises the film's levels against the substrate's, from where a common vacuum level puts them."}, "search": ["the learned potential PET-MAD, with D3's dispersion, relaxed 32 placings of 2 pairs of endings, and has a work of separation of 1.37 J/m² for this one", "La₂O₃ ends, before relaxing and in one cell of its face, in LaO₃, La₃O₃ at 0.4 Å, La₃O₄ at 2.2 Å, LaO₂ at 2.5 Å", "Mg₂Ge ends, before relaxing and in one cell of its face, in Mg₂Ge, Mg₂Ge at 2.2 Å"], "other_endings": ["in the same DFT with La₂O₃ ending in La₃O₄, LaO₂ at 0.4 Å, LaO₃ at 2.0 Å, La₃O₃ at 2.4 Å, which ranks 0.18 J/m² behind: valence offset +3.38 eV, conduction offset −1.11 eV, dipole +2.57 eV and work of separation 1.10 J/m², with a bare ionisation energy of 5.04 eV for La₂O₃ and Mg–O nearest across (its joined cell's furthest atom, of Mg, moved 2.17 Å; less sure, for a rearranged joined cell)"], "bonding": "shortest distance across 1.89 Å (Mg–O, the film's atom first); contacts within 1.17 times their covalent radii and 0.7 Å of both atoms' shortest: Mg–O 6.1 per nm² at 1.89–2.03 Å, Ge–La 5.5 per nm² at 3.04–3.69 Å, Mg–La 2.2 per nm² at 3.48–3.61 Å", "structure": {"cell_A": [[6.544, 9.255, 0.0], [-13.088, 9.255, 0.0], [0.0, 0.0, 53.76]], "symbols": "La O O O La La O O O La O La O O La La O O La O La O O O La La O O O La O La O O La La O O La O La O O O La La O O O La O La O O La La O O La O La O O O La La O O O La O La O O La La O O La O La O O O La La O O O La O La O O La La O O La O La O O O La La O O O La O La O O La La O O La O La O O O La La O O O La O La O O La La O O La O La O O O La La O O O La O La O O La La O O La O La O O O La La O O O La O La O O La La O O La O La O O O La La O O O La O La O O La La O O La O Mg Mg Ge Mg Mg Ge Mg Mg Ge Mg Mg Ge Mg Mg Ge Mg Mg Ge Mg Mg Ge Mg Mg Ge Mg Mg Ge Mg Mg Ge Mg Mg Ge Mg Mg Ge Mg Mg Ge Mg Mg Ge Mg Mg Ge Mg Mg Ge Mg Mg Ge Mg Mg Ge Mg Mg Ge Mg Mg Ge Mg Mg Ge Mg Mg Ge Mg Mg Ge Mg Mg Ge Mg Mg Ge Mg Mg Ge Mg Mg Ge Mg Mg Ge Mg Mg Ge Mg Mg Ge Mg Mg Ge Mg Mg Ge Mg Mg Ge Mg Mg Ge Mg Mg Ge Mg Mg Ge Mg Mg Ge Mg Mg Ge Mg Mg Ge Mg Mg Ge Mg Mg Ge Mg Mg Ge Mg Mg Ge Mg Mg Ge Mg Mg Ge Mg Mg Ge Mg Mg Ge Mg Mg Ge Mg Mg Ge Mg Mg Ge Mg Mg Ge Mg Mg Ge Mg Mg Ge Mg Mg Ge Mg Mg Ge Mg Mg Ge Mg Mg Ge Mg Mg Ge Mg Mg Ge Mg Mg Ge", "substrate_atoms": 200, "positions_from_the_learned_potential_A": [[1.87, 5.61, 6.79], [5.87, 8.56, 6.88], [-7.52, 10.19, 6.84], [-8.88, 14.8, 6.97], [-8.38, 12.46, 7.03], [-1.84, 7.83, 7.0], [-6.15, 12.77, 7.29], [2.18, 3.46, 7.19], [-0.43, 5.98, 7.08], [-5.23, 10.53, 7.19], [-0.83, 9.18, 8.5], [4.75, 7.07, 8.59], [2.24, 6.88, 8.67], [-0.58, 2.4, 8.81], [-1.57, 4.6, 8.81], [-8.21, 9.25, 8.86], [-5.93, 16.08, 8.91], [-8.82, 11.6, 9.14], [-11.32, 11.45, 9.12], [-5.81, 9.37, 9.16], [-1.45, 7.96, 10.7], [-5.98, 12.73, 10.73], [-8.75, 15.23, 10.72], [-0.54, 5.66, 10.84], [1.82, 6.04, 10.9], [-4.75, 10.68, 10.9], [2.22, 3.69, 10.97], [0.87, 8.36, 11.03], [-12.2, 10.14, 11.05], [-8.35, 12.87, 11.11], [4.17, 9.25, 12.58], [-5.09, 14.01, 12.65], [-2.49, 7.17, 12.67], [-9.03, 11.27, 12.79], [4.91, 6.94, 12.88], [1.64, 2.31, 12.88], [-0.78, 2.61, 12.97], [2.49, 6.72, 13.09], [1.82, 9.12, 13.11], [-7.44, 13.89, 13.18], [-4.72, 10.28, 14.65], [2.38, 3.73, 14.73], [-0.9, 5.52, 14.74], [-12.05, 10.21, 14.81], [-1.82, 7.83, 14.88], [-8.37, 12.46, 14.88], [0.55, 8.24, 14.95], [5.5, 7.94, 15.03], [-7.1, 10.42, 15.04], [1.45, 5.92, 15.11], [-7.33, 13.81, 16.59], [1.45, 2.45, 16.66], [-4.31, 11.53, 16.68], [2.72, 7.07, 16.8], [-8.18, 9.25, 16.89], [-1.64, 4.63, 16.89], [-9.26, 11.44, 16.98], [-2.23, 6.98, 17.1], [-7.99, 16.06, 17.11], [0.78, 4.7, 17.19], [-7.99, 12.59, 18.66], [0.55, 8.09, 18.73], [-12.05, 10.57, 18.75], [-7.1, 10.27, 18.82], [-4.72, 10.68, 18.89], [1.82, 6.05, 18.89], [5.5, 8.3, 18.96], [-5.65, 12.99, 19.03], [-8.92, 14.78, 19.05], [-1.82, 8.23, 19.12], [0.98, 4.65, 20.66], [-8.3, 9.42, 20.68], [-8.93, 11.86, 20.82], [-5.8, 15.87, 20.74], [-11.37, 11.62, 20.88], [4.86, 6.87, 20.89], [2.46, 7.21, 21.06], [-4.11, 11.26, 21.23], [-1.39, 4.56, 21.02], [-10.63, 9.32, 21.13], [1.85, 5.65, 22.81], [5.57, 8.29, 22.7], [-7.38, 10.22, 22.89], [-8.79, 14.85, 22.95], [-8.32, 12.49, 23.13], [-1.84, 7.9, 22.94], [-5.85, 12.92, 23.08], [2.21, 3.3, 23.18], [-0.54, 5.81, 23.08], [-5.07, 10.64, 23.28], [-0.74, 9.65, 23.92], [4.81, 7.15, 24.72], [2.32, 6.96, 24.9], [-0.73, 2.32, 24.74], [-4.61, 14.18, 24.8], [-8.49, 9.03, 24.71], [-5.94, 16.08, 24.65], [-8.99, 11.41, 25.21], [-11.39, 11.49, 25.22], [-7.18, 7.33, 24.06], [-1.4, 14.86, 6.79], [-3.95, 8.56, 6.88], [2.3, 10.19, 6.84], [-5.61, 5.54, 6.97], [1.44, 12.46, 7.03], [-5.11, 17.09, 7.0], [-2.88, 3.51, 7.29], [-1.09, 12.71, 7.19], [-3.7, 15.23, 7.08], [4.59, 10.53, 7.19], [-10.64, 9.18, 8.5], [-5.07, 7.07, 8.59], [-7.58, 6.88, 8.67], [-3.85, 11.66, 8.81], [-4.84, 13.86, 8.81], [1.6, 9.25, 8.86], [-2.66, 6.83, 8.91], [1.0, 11.6, 9.14], [-1.5, 11.45, 9.12], [4.0, 9.37, 9.16], [-4.72, 17.21, 10.7], [-2.71, 3.47, 10.73], [-5.48, 5.98, 10.72], [-3.82, 14.91, 10.84], [-7.99, 6.04, 10.9], [-1.47, 1.43, 10.9], [-1.05, 12.94, 10.97], [-8.95, 8.36, 11.03], [-2.39, 10.14, 11.05], [-5.08, 3.62, 11.11], [-5.65, 9.25, 12.58], [-1.82, 4.76, 12.65], [-5.76, 16.42, 12.67], [0.78, 11.27, 12.79], [-4.91, 6.94, 12.88], [-1.64, 11.57, 12.88], [-4.06, 11.86, 12.97], [-7.33, 6.72, 13.09], [-7.99, 9.12, 13.11], [-4.17, 4.64, 13.18], [-1.45, 1.02, 14.65], [-0.9, 12.98, 14.73], [-4.17, 14.77, 14.74], [-2.23, 10.21, 14.81], [-5.09, 17.09, 14.88], [1.45, 12.46, 14.88], [-9.27, 8.24, 14.95], [-4.31, 7.94, 15.03], [2.72, 10.42, 15.04], [-8.37, 5.92, 15.11], [-4.06, 4.56, 16.59], [-1.82, 11.7, 16.66], [-1.04, 2.27, 16.68], [-7.1, 7.07, 16.8], [1.64, 9.25, 16.89], [-4.91, 13.88, 16.89], [0.55, 11.44, 16.98], [-5.5, 16.24, 17.1], [-4.72, 6.81, 17.11], [-2.49, 13.95, 17.19], [-4.72, 3.34, 18.66], [-9.27, 8.09, 18.73], [-2.23, 10.57, 18.75], [2.72, 10.27, 18.82], [-1.45, 1.42, 18.89], [-7.99, 6.05, 18.89], [-4.31, 8.3, 18.96], [-2.38, 3.73, 19.03], [-5.65, 5.53, 19.05], [-11.64, 8.23, 19.12], [-2.36, 13.81, 20.58], [1.41, 9.36, 20.6], [0.71, 11.76, 20.64], [-2.51, 6.69, 20.86], [-1.65, 11.51, 20.94], [-4.91, 6.99, 20.89], [-7.3, 7.25, 20.92], [-0.68, 2.15, 21.04], [-4.72, 13.74, 21.09], [-0.94, 9.2, 21.1], [-7.95, 5.7, 22.62], [-4.21, 8.37, 23.0], [2.43, 10.19, 22.55], [-5.36, 5.56, 22.78], [1.51, 12.48, 22.79], [-5.15, 17.14, 22.69], [-2.66, 3.63, 22.8], [-1.01, 12.63, 23.11], [-3.77, 15.16, 22.82], [4.73, 10.51, 22.92], [-10.89, 9.35, 24.45], [-5.06, 6.92, 24.67], [-9.77, 6.91, 25.63], [-3.76, 11.77, 25.12], [-1.62, 4.58, 24.68], [1.6, 9.24, 24.55], [-2.65, 6.64, 25.16], [1.42, 11.58, 24.94], [-1.35, 11.47, 25.06], [3.93, 9.36, 24.96], [4.83, 9.2, 46.87], [1.91, 9.2, 46.87], [-3.17, 2.25, 46.97], [1.75, 11.51, 44.78], [-1.55, 2.26, 44.78], [0.1, 9.2, 44.83], [5.0, 9.2, 42.55], [1.74, 9.2, 42.55], [-3.17, 2.26, 42.55], [1.73, 11.51, 40.34], [-1.53, 2.26, 40.34], [0.1, 9.2, 40.34], [5.0, 9.2, 38.13], [1.74, 9.2, 38.13], [-3.17, 2.26, 38.13], [1.73, 11.51, 35.92], [-1.53, 2.26, 35.92], [0.1, 9.2, 35.92], [5.0, 9.2, 33.71], [1.74, 9.2, 33.71], [-3.17, 2.26, 33.71], [1.75, 11.45, 31.45], [-1.52, 2.32, 31.48], [0.11, 9.17, 31.51], [4.9, 9.22, 29.38], [1.74, 9.15, 29.18], [-3.11, 2.28, 29.03], [1.71, 11.81, 26.82], [-1.63, 1.25, 26.17], [-0.01, 9.23, 27.22], [-1.71, 13.83, 46.87], [-4.63, 13.82, 46.87], [-9.71, 6.88, 46.97], [-4.8, 16.14, 44.78], [-8.09, 6.89, 44.78], [-6.44, 13.83, 44.83], [-1.54, 13.83, 42.55], [-4.8, 13.83, 42.55], [-9.71, 6.89, 42.55], [-4.81, 16.14, 40.34], [-8.07, 6.89, 40.34], [-6.44, 13.83, 40.34], [-1.54, 13.83, 38.13], [-4.8, 13.83, 38.13], [-9.71, 6.89, 38.13], [-4.81, 16.14, 35.92], [-8.07, 6.89, 35.92], [-6.44, 13.83, 35.92], [-1.54, 13.83, 33.71], [-4.8, 13.83, 33.71], [-9.71, 6.89, 33.71], [-4.84, 16.1, 31.53], [-8.05, 6.97, 31.54], [-6.45, 13.82, 31.52], [-1.62, 14.0, 29.48], [-4.83, 13.85, 29.17], [-9.69, 6.9, 29.43], [-4.84, 17.23, 25.82], [-8.6, 6.49, 27.06], [-6.54, 13.67, 27.11], [-1.71, 4.57, 46.87], [-4.63, 4.57, 46.87], [-3.17, 6.88, 46.97], [-4.8, 6.89, 44.78], [-1.55, 6.89, 44.78], [-6.44, 4.57, 44.83], [-1.54, 4.57, 42.55], [-4.8, 4.57, 42.55], [-3.17, 6.89, 42.55], [-4.81, 6.89, 40.34], [-1.53, 6.89, 40.34], [-6.44, 4.57, 40.34], [-1.54, 4.57, 38.13], [-4.8, 4.57, 38.13], [-3.17, 6.89, 38.13], [-4.81, 6.89, 35.92], [-1.53, 6.89, 35.92], [-6.44, 4.57, 35.92], [-1.54, 4.57, 33.71], [-4.8, 4.57, 33.71], [-3.17, 6.89, 33.71], [-4.83, 6.91, 31.49], [-1.55, 6.83, 31.51], [-6.41, 4.53, 31.55], [-1.57, 4.71, 29.11], [-4.78, 4.47, 29.33], [-3.26, 6.88, 29.26], [-5.67, 6.94, 28.05], [-1.74, 7.07, 26.89], [-0.04, 13.88, 27.12], [-8.26, 9.2, 46.87], [-11.18, 9.2, 46.87], [-9.71, 11.51, 46.97], [-11.34, 11.51, 44.78], [-8.09, 11.51, 44.78], [-12.99, 9.2, 44.83], [-8.09, 9.2, 42.55], [-11.34, 9.2, 42.55], [-9.71, 11.51, 42.55], [-11.36, 11.51, 40.34], [-8.07, 11.52, 40.34], [-12.98, 9.2, 40.34], [-8.09, 9.2, 38.13], [-11.34, 9.2, 38.13], [-9.71, 11.51, 38.13], [-11.36, 11.51, 35.92], [-8.07, 11.52, 35.92], [-12.98, 9.2, 35.92], [-8.09, 9.2, 33.71], [-11.34, 9.2, 33.71], [-9.71, 11.51, 33.71], [-11.34, 11.53, 31.5], [-8.12, 11.46, 31.47], [-13.0, 9.23, 31.54], [-8.06, 9.19, 29.15], [-11.22, 9.1, 29.37], [-9.8, 11.48, 29.23], [0.29, 2.35, 28.56], [-8.09, 11.57, 26.95], [-12.93, 9.23, 27.41], [-1.71, 9.2, 46.87], [-4.63, 9.2, 46.87], [-3.17, 11.51, 46.97], [-4.8, 11.51, 44.78], [-1.55, 11.51, 44.78], [-6.44, 9.2, 44.83], [-1.54, 9.2, 42.55], [-4.8, 9.2, 42.55], [-3.17, 11.51, 42.55], [-4.81, 11.51, 40.34], [-1.53, 11.52, 40.34], [-6.44, 9.2, 40.34], [-1.54, 9.2, 38.13], [-4.8, 9.2, 38.13], [-3.17, 11.51, 38.13], [-4.81, 11.51, 35.92], [-1.53, 11.52, 35.92], [-6.44, 9.2, 35.92], [-1.54, 9.2, 33.71], [-4.8, 9.2, 33.71], [-3.17, 11.51, 33.71], [-4.81, 11.57, 31.51], [-1.52, 11.49, 31.53], [-6.43, 9.23, 31.5], [-1.63, 9.02, 29.36], [-4.8, 9.42, 29.26], [-3.17, 11.57, 29.3], [-4.69, 11.52, 26.9], [-0.67, 11.52, 28.41], [-6.34, 9.26, 26.96], [-8.26, 13.83, 46.87], [1.91, 4.57, 46.87], [3.37, 6.88, 46.97], [1.75, 6.89, 44.78], [-8.09, 16.14, 44.78], [0.1, 4.57, 44.83], [-8.09, 13.83, 42.55], [1.74, 4.57, 42.55], [3.38, 6.89, 42.55], [1.73, 6.89, 40.34], [-8.07, 16.14, 40.34], [0.1, 4.57, 40.34], [-8.09, 13.83, 38.13], [1.74, 4.57, 38.13], [3.38, 6.89, 38.13], [1.73, 6.89, 35.92], [-8.07, 16.14, 35.92], [0.1, 4.57, 35.92], [-8.09, 13.83, 33.71], [1.74, 4.57, 33.71], [3.38, 6.89, 33.71], [1.78, 6.91, 31.46], [-8.07, 16.11, 31.48], [0.11, 4.57, 31.46], [-8.11, 13.61, 29.29], [1.85, 4.74, 29.2], [3.45, 6.9, 29.18], [1.71, 6.76, 26.8], [-7.03, 16.05, 28.08], [0.19, 4.67, 27.12]], "relaxed_positions_A": [[1.87, 5.61, 6.79], [5.87, 8.56, 6.88], [-7.52, 10.19, 6.84], [-8.88, 14.8, 6.97], [-8.38, 12.46, 7.03], [-1.84, 7.83, 7.0], [-6.15, 12.77, 7.29], [2.18, 3.46, 7.19], [-0.43, 5.98, 7.08], [-5.23, 10.53, 7.19], [-0.83, 9.18, 8.5], [4.75, 7.07, 8.59], [2.24, 6.88, 8.67], [-0.58, 2.4, 8.81], [-1.57, 4.6, 8.81], [-8.21, 9.25, 8.86], [-5.93, 16.08, 8.91], [-8.82, 11.6, 9.14], [-11.32, 11.45, 9.12], [-5.81, 9.37, 9.16], [-1.45, 7.96, 10.7], [-5.98, 12.73, 10.73], [-8.75, 15.23, 10.72], [-0.54, 5.66, 10.84], [1.82, 6.04, 10.9], [-4.75, 10.68, 10.9], [2.22, 3.69, 10.97], [0.87, 8.36, 11.03], [-12.2, 10.14, 11.05], [-8.35, 12.87, 11.11], [4.17, 9.25, 12.58], [-5.09, 14.01, 12.65], [-2.49, 7.17, 12.67], [-9.03, 11.27, 12.79], [4.91, 6.94, 12.88], [1.64, 2.31, 12.88], [-0.78, 2.61, 12.97], [2.49, 6.72, 13.09], [1.82, 9.12, 13.11], [-7.44, 13.89, 13.18], [-4.72, 10.28, 14.65], [2.38, 3.73, 14.73], [-0.9, 5.52, 14.74], [-12.05, 10.21, 14.81], [-1.82, 7.83, 14.88], [-8.37, 12.46, 14.88], [0.55, 8.24, 14.95], [5.5, 7.94, 15.03], [-7.1, 10.42, 15.04], [1.45, 5.92, 15.11], [-7.33, 13.81, 16.59], [1.45, 2.45, 16.66], [-4.31, 11.53, 16.68], [2.72, 7.07, 16.8], [-8.18, 9.25, 16.89], [-1.64, 4.63, 16.89], [-9.26, 11.44, 16.98], [-2.23, 6.98, 17.1], [-7.99, 16.06, 17.11], [0.78, 4.7, 17.19], [-7.99, 12.59, 18.66], [0.55, 8.09, 18.73], [-12.05, 10.57, 18.75], [-7.1, 10.27, 18.82], [-4.72, 10.68, 18.89], [1.82, 6.05, 18.89], [5.5, 8.3, 18.96], [-5.65, 12.99, 19.03], [-8.92, 14.78, 19.05], [-1.82, 8.23, 19.12], [0.97, 4.64, 20.65], [-8.31, 9.43, 20.7], [-8.94, 11.86, 20.8], [-5.81, 15.87, 20.74], [-11.38, 11.61, 20.91], [4.86, 6.88, 20.91], [2.46, 7.21, 21.06], [-4.12, 11.26, 21.23], [-1.4, 4.54, 21.06], [-10.63, 9.31, 21.14], [1.85, 5.65, 22.83], [5.57, 8.3, 22.71], [-7.39, 10.23, 22.89], [-8.8, 14.85, 22.94], [-8.33, 12.49, 23.15], [-1.85, 7.87, 22.97], [-5.86, 12.92, 23.09], [2.2, 3.3, 23.18], [-0.56, 5.79, 23.1], [-5.07, 10.65, 23.29], [-0.76, 9.67, 23.91], [4.81, 7.16, 24.74], [2.31, 6.94, 24.92], [-0.77, 2.32, 24.77], [-4.6, 14.18, 24.83], [-8.52, 9.04, 24.73], [-5.95, 16.07, 24.67], [-9.0, 11.42, 25.23], [-11.42, 11.49, 25.24], [-7.2, 7.34, 24.06], [-1.4, 14.86, 6.79], [-3.95, 8.56, 6.88], [2.3, 10.19, 6.84], [-5.61, 5.54, 6.97], [1.44, 12.46, 7.03], [-5.11, 17.09, 7.0], [-2.88, 3.51, 7.29], [-1.09, 12.71, 7.19], [-3.7, 15.23, 7.08], [4.59, 10.53, 7.19], [-10.64, 9.18, 8.5], [-5.07, 7.07, 8.59], [-7.58, 6.88, 8.67], [-3.85, 11.66, 8.81], [-4.84, 13.86, 8.81], [1.6, 9.25, 8.86], [-2.66, 6.83, 8.91], [1.0, 11.6, 9.14], [-1.5, 11.45, 9.12], [4.0, 9.37, 9.16], [-4.72, 17.21, 10.7], [-2.71, 3.47, 10.73], [-5.48, 5.98, 10.72], [-3.82, 14.91, 10.84], [-7.99, 6.04, 10.9], [-1.47, 1.43, 10.9], [-1.05, 12.94, 10.97], [-8.95, 8.36, 11.03], [-2.39, 10.14, 11.05], [-5.08, 3.62, 11.11], [-5.65, 9.25, 12.58], [-1.82, 4.76, 12.65], [-5.76, 16.42, 12.67], [0.78, 11.27, 12.79], [-4.91, 6.94, 12.88], [-1.64, 11.57, 12.88], [-4.06, 11.86, 12.97], [-7.33, 6.72, 13.09], [-7.99, 9.12, 13.11], [-4.17, 4.64, 13.18], [-1.45, 1.02, 14.65], [-0.9, 12.98, 14.73], [-4.17, 14.77, 14.74], [-2.23, 10.21, 14.81], [-5.09, 17.09, 14.88], [1.45, 12.46, 14.88], [-9.27, 8.24, 14.95], [-4.31, 7.94, 15.03], [2.72, 10.42, 15.04], [-8.37, 5.92, 15.11], [-4.06, 4.56, 16.59], [-1.82, 11.7, 16.66], [-1.04, 2.27, 16.68], [-7.1, 7.07, 16.8], [1.64, 9.25, 16.89], [-4.91, 13.88, 16.89], [0.55, 11.44, 16.98], [-5.5, 16.24, 17.1], [-4.72, 6.81, 17.11], [-2.49, 13.95, 17.19], [-4.72, 3.34, 18.66], [-9.27, 8.09, 18.73], [-2.23, 10.57, 18.75], [2.72, 10.27, 18.82], [-1.45, 1.42, 18.89], [-7.99, 6.05, 18.89], [-4.31, 8.3, 18.96], [-2.38, 3.73, 19.03], [-5.65, 5.53, 19.05], [-11.64, 8.23, 19.12], [-2.36, 13.8, 20.57], [1.4, 9.36, 20.61], [0.7, 11.77, 20.64], [-2.51, 6.68, 20.86], [-1.65, 11.5, 20.98], [-4.91, 6.99, 20.91], [-7.3, 7.26, 20.91], [-0.69, 2.14, 21.05], [-4.71, 13.74, 21.11], [-0.94, 9.18, 21.1], [-7.94, 5.69, 22.62], [-4.21, 8.37, 23.0], [2.42, 10.18, 22.56], [-5.38, 5.56, 22.79], [1.48, 12.47, 22.82], [-5.15, 17.13, 22.73], [-2.68, 3.63, 22.83], [-1.03, 12.62, 23.12], [-3.77, 15.15, 22.83], [4.71, 10.51, 22.96], [-10.91, 9.34, 24.49], [-5.08, 6.93, 24.7], [-9.77, 6.92, 25.66], [-3.8, 11.75, 25.13], [-1.65, 4.57, 24.74], [1.59, 9.23, 24.58], [-2.65, 6.69, 25.17], [1.43, 11.56, 24.96], [-1.35, 11.46, 25.1], [3.93, 9.36, 24.99], [4.83, 9.19, 46.94], [1.91, 9.19, 46.94], [-3.17, 2.25, 47.04], [1.75, 11.51, 44.85], [-1.55, 2.25, 44.85], [0.1, 9.19, 44.89], [5.0, 9.2, 42.62], [1.75, 9.2, 42.62], [-3.17, 2.25, 42.62], [1.73, 11.51, 40.41], [-1.53, 2.25, 40.41], [0.1, 9.19, 40.41], [5.0, 9.2, 38.2], [1.75, 9.2, 38.2], [-3.17, 2.25, 38.2], [1.73, 11.51, 35.99], [-1.53, 2.25, 35.99], [0.1, 9.19, 35.99], [5.0, 9.2, 33.78], [1.75, 9.2, 33.78], [-3.17, 2.25, 33.78], [1.74, 11.45, 31.52], [-1.51, 2.31, 31.52], [0.11, 9.17, 31.56], [4.91, 9.23, 29.41], [1.75, 9.15, 29.22], [-3.11, 2.27, 29.02], [1.71, 11.8, 26.84], [-1.65, 1.25, 26.23], [-0.0, 9.22, 27.26], [-1.71, 13.82, 46.94], [-4.63, 13.82, 46.94], [-9.71, 6.88, 47.04], [-4.8, 16.14, 44.85], [-8.09, 6.88, 44.85], [-6.44, 13.82, 44.89], [-1.54, 13.82, 42.62], [-4.8, 13.82, 42.62], [-9.71, 6.88, 42.62], [-4.81, 16.14, 40.41], [-8.07, 6.88, 40.41], [-6.44, 13.82, 40.41], [-1.54, 13.82, 38.2], [-4.8, 13.82, 38.2], [-9.71, 6.88, 38.2], [-4.81, 16.14, 35.99], [-8.07, 6.88, 35.99], [-6.44, 13.82, 35.99], [-1.54, 13.82, 33.78], [-4.8, 13.82, 33.78], [-9.71, 6.88, 33.78], [-4.82, 16.09, 31.57], [-8.06, 6.96, 31.59], [-6.44, 13.82, 31.56], [-1.64, 13.99, 29.51], [-4.82, 13.86, 29.21], [-9.69, 6.9, 29.44], [-4.86, 17.21, 25.87], [-8.56, 6.52, 27.06], [-6.54, 13.67, 27.15], [-1.71, 4.57, 46.94], [-4.63, 4.56, 46.94], [-3.17, 6.88, 47.04], [-4.8, 6.88, 44.85], [-1.55, 6.88, 44.85], [-6.44, 4.57, 44.89], [-1.54, 4.57, 42.62], [-4.8, 4.57, 42.62], [-3.17, 6.88, 42.62], [-4.81, 6.88, 40.41], [-1.53, 6.88, 40.41], [-6.44, 4.57, 40.41], [-1.54, 4.57, 38.2], [-4.8, 4.57, 38.2], [-3.17, 6.88, 38.2], [-4.81, 6.88, 35.99], [-1.53, 6.88, 35.99], [-6.44, 4.57, 35.99], [-1.54, 4.57, 33.78], [-4.8, 4.57, 33.78], [-3.17, 6.88, 33.78], [-4.82, 6.91, 31.55], [-1.54, 6.82, 31.57], [-6.41, 4.53, 31.58], [-1.55, 4.7, 29.15], [-4.75, 4.46, 29.36], [-3.26, 6.88, 29.29], [-5.68, 6.93, 28.12], [-1.76, 7.11, 26.91], [-0.04, 13.87, 27.16], [-8.26, 9.19, 46.94], [-11.18, 9.19, 46.94], [-9.71, 11.5, 47.04], [-11.34, 11.51, 44.85], [-8.09, 11.51, 44.85], [-12.99, 9.19, 44.89], [-8.09, 9.2, 42.62], [-11.34, 9.2, 42.62], [-9.71, 11.51, 42.62], [-11.36, 11.51, 40.41], [-8.07, 11.51, 40.41], [-12.98, 9.19, 40.41], [-8.09, 9.2, 38.2], [-11.34, 9.2, 38.2], [-9.71, 11.51, 38.2], [-11.36, 11.51, 35.99], [-8.07, 11.51, 35.99], [-12.98, 9.19, 35.99], [-8.09, 9.2, 33.78], [-11.34, 9.2, 33.78], [-9.71, 11.51, 33.78], [-11.33, 11.52, 31.55], [-8.12, 11.47, 31.53], [-13.0, 9.22, 31.59], [-8.07, 9.2, 29.2], [-11.22, 9.09, 29.41], [-9.82, 11.48, 29.25], [0.37, 2.34, 28.58], [-8.12, 11.59, 26.98], [-12.93, 9.22, 27.45], [-1.71, 9.19, 46.94], [-4.63, 9.19, 46.94], [-3.17, 11.5, 47.04], [-4.8, 11.51, 44.85], [-1.55, 11.51, 44.85], [-6.44, 9.19, 44.89], [-1.54, 9.2, 42.62], [-4.8, 9.2, 42.62], [-3.17, 11.51, 42.62], [-4.81, 11.51, 40.41], [-1.53, 11.51, 40.41], [-6.44, 9.19, 40.41], [-1.54, 9.2, 38.2], [-4.8, 9.2, 38.2], [-3.17, 11.51, 38.2], [-4.81, 11.51, 35.99], [-1.53, 11.51, 35.99], [-6.44, 9.19, 35.99], [-1.54, 9.2, 33.78], [-4.8, 9.2, 33.78], [-3.17, 11.51, 33.78], [-4.81, 11.57, 31.56], [-1.54, 11.48, 31.59], [-6.43, 9.22, 31.54], [-1.61, 9.01, 29.41], [-4.78, 9.41, 29.32], [-3.15, 11.56, 29.31], [-4.71, 11.48, 26.92], [-0.62, 11.51, 28.5], [-6.36, 9.23, 27.0], [-8.26, 13.82, 46.94], [1.91, 4.56, 46.94], [3.37, 6.88, 47.04], [1.75, 6.88, 44.85], [-8.09, 16.14, 44.85], [0.1, 4.57, 44.89], [-8.09, 13.82, 42.62], [1.75, 4.57, 42.62], [3.38, 6.88, 42.62], [1.73, 6.88, 40.41], [-8.07, 16.14, 40.41], [0.1, 4.57, 40.41], [-8.09, 13.82, 38.2], [1.75, 4.57, 38.2], [3.38, 6.88, 38.2], [1.73, 6.88, 35.99], [-8.07, 16.14, 35.99], [0.1, 4.57, 35.99], [-8.09, 13.82, 33.78], [1.75, 4.57, 33.78], [3.38, 6.88, 33.78], [1.78, 6.9, 31.51], [-8.06, 16.11, 31.53], [0.11, 4.57, 31.5], [-8.12, 13.61, 29.34], [1.86, 4.75, 29.26], [3.47, 6.9, 29.2], [1.72, 6.76, 26.83], [-7.06, 16.05, 28.11], [0.2, 4.65, 27.15]], "largest_force_eV_per_A": 0.026}, "notes_on_the_results": {"warnings": ["The joined cell has rearranged, moving an atom of O in La₂O₃ by 2.7 Å and an atom of Mg in Mg₂Ge by 2.0 Å, and another search could end elsewhere.", "The crystals have begun to react or mix, and the values include that. These atoms have lost at least half of their shortest bonds to their own crystal, and are bonded to the other: 1 Mg of Mg₂Ge (from Ge to O)."]}, "run_times": ["structure search with the learned potential PET-MAD and D3 (380 atoms): 1,560 s on 16 vCPUs (AMD EPYC).", "r²SCAN+rVV10 potentials and edges of a bulk crystal in our DFT code, 2 runs (3 to 40 atoms): 4 to 14 s each on 16 vCPUs (AMD EPYC).", "HSE06 band edges of a bulk crystal in our DFT code (40 atoms): 18 s on 60 vCPUs (AMD EPYC).", "HSE06 band edges of a bulk crystal in our DFT code (3 atoms): 9 s on 16 vCPUs (AMD EPYC).", "r²SCAN+rVV10 relaxation of a slab in our DFT code, 2 runs (380 atoms): 2,126 to 3,647 s each on 60 vCPUs (AMD EPYC, Intel Xeon).", "r²SCAN+rVV10 single point of a slab in our DFT code, 2 runs (380 atoms): 497 to 956 s each on 60 vCPUs (AMD EPYC, Intel Xeon).", "r²SCAN+rVV10 relaxation of a slab in our DFT code, 3 runs (180 to 200 atoms): 268 to 449 s each on 16 vCPUs (AMD EPYC).", "r²SCAN+rVV10 single point of a slab in our DFT code, 3 runs (180 to 200 atoms): 190 to 228 s each on 16 vCPUs (AMD EPYC)."]}